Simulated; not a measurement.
{"property": "nucleation of a metal on a surface: a small cluster, flat against heaped", "metal": "Fe", "atoms": 2, "substrate": "α-cristobalite SiO₂(101) with 2.4 OSiMe₃ and 2.4 OH per nm²", "series": ["Fe clusters on α-cristobalite SiO₂(101) with 2.4 OSiMe₃ and 2.4 OH per nm², by the number of atoms", "Clusters of 2 atoms on α-cristobalite SiO₂(101) with 2.4 OSiMe₃ and 2.4 OH per nm², by the metal", "Clusters of 2 Fe atoms, by the substrate"], "slab": "The slab was cut from the bulk crystal, with two sheets of tetrahedra. Its lowest layers are held at the bulk's places, and their cut bonds are capped with H. Its top was annealed with the learned potential PET-MAD-S 1.6, and r²SCAN+rVV10 then chose among several forms. SiMe₃ took the place of H in half of the silanols. Its cell has 160 atoms. The groups are crowded, and this is one of several ways to place them.", "method": "Plane-wave PAW DFT, with a dipole correction, a 2×2 k-mesh and 0.03 eV of Gaussian smearing, from which the energies are extrapolated to none. r²SCAN+rVV10 (cutoff 570 eV) chose the structures. PBEsol (510 eV) and rev-vdW-DF2 (510 eV) relaxed those again wherever they give a value, with no wider search. All are on r²SCAN+rVV10's lattice. HSE06+D3(BJ) (510 eV) gives single points on r²SCAN+rVV10's structures. In the DFT code each final energy had a search for lower electronic states with collinear spins, which doesn't try every magnetic order. There is no spin–orbit, zero-point or thermal term, and no vibrations were calculated. The free atom is in each method's lowest state, which needn't be the real atom's.", "search": "The learned potentials PET-MAD-S v1.6.0 and PET-OMat-S v1.0.0 (with D3) and a third one relaxed 406 random, grown and altered starts, some of them as deep as the lone adatom, and any that split or came within 4.3 Å of its periodic image was dropped. r²SCAN+rVV10 at 450 eV on a 1×1 k-mesh shifted off Γ began to relax 33 of their low structures, and went on with 10, of which 6 had the full settings. A potential also chose some of the relaxations' steps, but every structure here ends on DFT's own forces (at most 0.06 eV/Å, or 0.08 in the other relaxed methods).", "definitions": "A cluster is heaped if an atom sits on top of others, or stands over 1.2 Å above one and clearly further from the slab, so an upright one counts. Any other is called flat, and can be tilted, puckered or even three-dimensional. Either may be a saddle. One under which a bond of the slab has parted counts apart, as reacted. Reactions, alloying and defects weren't searched for. But for their difference, the energies are of the lower of flat and heaped, and a positive binding is a gain.", "known_errors": "This method missed our own marks against measurements. In r²SCAN+rVV10, dimers' binding on metals had a median error of 47% (0.09 eV; always guessing the measured median gives 34%), too strong in 6 of 14, with the right sign in 10 of 11 changes over 0.1 eV. Lone atoms' binding, nearly all on metals, had a median error of 26% (0.53 eV; always guessing the measured median gives 15%), too strong in 21 of 26, with the right sign in 48 of 62 changes over 0.1 eV. Whether the flat cluster of six is the lower gave the observed wetting in 50 of 59 pairs, and wrongly said 'wets' in 9 and 'does not wet' in 0, while guessing that metals alone are wetted gets 50. No nitride, silica or passivated face was among these. A search of twice the effort from another seed, on 25 random pairs of this sort, ended over 0.1 eV lower for 8 of 129 structures and as much higher for 1 (by at most 1.2 eV, or 11% of that one's binding against free atoms). It found 6 forms that the first hadn't, and missed 3. With a denser mesh (and a metal one layer thicker) or a wider sheet, the binding per atom of 12 clusters of four against free atoms moved by at most 0.09 eV (2%). Heaped less flat moved by at most 0.11 eV (10% of its mean size), but for one case whose new search missed the lowest heap, by 2.0 eV.", "doubts": ["Some of these results are doubtful; see the notes after them."], "note": "Its flat form's atoms differ in height by 1.1 Å, so that form isn't a level layer.", "energies_eV": {"heaped less flat, for the whole cluster (positive if flat is lower)": {"r²SCAN+rVV10": 0.08, "PBEsol": 0.02, "rev-vdW-DF2": 0.04, "HSE06+D3(BJ)": 0.07}, "binding per atom, against lone adatoms": {"r²SCAN+rVV10": 0.68, "PBEsol": 1.32, "rev-vdW-DF2": 1.14, "HSE06+D3(BJ)": 0.26}, "binding of the last atom, against a lone adatom": {"r²SCAN+rVV10": 1.36, "PBEsol": 2.64, "rev-vdW-DF2": 2.28, "HSE06+D3(BJ)": 0.52}, "energy per atom over the bulk metal": {"r²SCAN+rVV10": 3.46, "PBEsol": 3.68, "rev-vdW-DF2": 3.33}, "binding per atom, against free atoms": {"r²SCAN+rVV10": 1.42, "PBEsol": 1.98, "rev-vdW-DF2": 1.71, "HSE06+D3(BJ)": 0.81}}, "agreement_on_the_sign": {"heaped less flat, for the whole cluster (positive if flat is lower)": "too close to tell, as a value is within 0.05 eV of zero", "binding per atom, against lone adatoms": "all 4 methods agree"}, "reacted_over_the_lowest_intact_in_r²SCAN+rVV10_eV": -1.76, "structures_in_r²SCAN+rVV10": {"surface_cell_ang": [[12.86, 0.0], [-2.05, 12.69]], "flat": {"shape": "a line", "raised_atoms": 0, "distances_between_neighbours_ang": [2.12], "each_atom's_nearest_in_the_slab_ang": ["O 2.22, O 2.26, H 2.34", "H 2.41, H 2.43"], "heights_over_the_clean_slab's_highest_atom_but_H_ang": [-2.14, -1.05], "largest_move_of_a_slab_atom_but_H_ang": 0.79, "bader_charge_e": 0.27, "atoms'_Hirshfeld_moments_muB": [2.8, 3.2], "moment_of_the_cell_muB": 6.0, "highest_filled_and_lowest_empty_level_on_the_mesh_from_the_vacuum_eV": [-2.54, -1.38], "binding_within_the_cluster_lifted_off_and_frozen_eV": 1.74, "binding_of_that_frozen_cluster_to_the_slab_eV": 1.1, "distance_to_its_periodic_image_ang": 11.3, "atoms_from_its_middle_ang": ["Fe 0.24 0.88 -0.54", "Fe -0.24 -0.88 0.54"], "nearest_slab_atoms_ang": ["O 1.86 2.29 -1.12", "O -1.49 1.62 -1.79", "H 1.33 -1.06 -1.27", "H -1.16 -3.13 0.53", "H 0.75 2.38 1.67", "H -1.84 2.50 -1.60", "H -2.03 -2.77 2.03", "H 3.19 0.25 -0.49", "H -3.10 -1.27 -0.73", "C -1.97 -3.47 1.19", "H 2.83 -0.30 1.13", "O -0.92 -0.41 -3.30", "O 2.01 -1.70 -1.68", "C 1.80 2.68 1.71", "Si 2.07 2.61 -2.71", "Si 2.46 3.33 0.10", "Si -1.76 0.95 -3.28"]}, "heaped": {"shape": "a line", "raised_atoms": 1, "distances_between_neighbours_ang": [2.08], "each_atom's_nearest_in_the_slab_ang": ["H 2.43, H 2.48", "O 2.14, H 2.32, H 2.33"], "heights_over_the_clean_slab's_highest_atom_but_H_ang": [-1.02, -2.28], "largest_move_of_a_slab_atom_but_H_ang": 0.29, "bader_charge_e": 0.26, "atoms'_Hirshfeld_moments_muB": [3.2, 2.8], "moment_of_the_cell_muB": 6.0, "highest_filled_and_lowest_empty_level_on_the_mesh_from_the_vacuum_eV": [-2.68, -1.68], "binding_within_the_cluster_lifted_off_and_frozen_eV": 1.7, "binding_of_that_frozen_cluster_to_the_slab_eV": 1.05, "distance_to_its_periodic_image_ang": 11.3, "atoms_from_its_middle_ang": ["Fe 0.02 -0.83 0.63", "Fe -0.02 0.83 -0.63"], "nearest_slab_atoms_ang": ["O -1.36 2.08 -1.73", "H -0.24 2.62 0.83", "H 1.67 -0.68 -1.15", "H 0.31 -3.29 0.61", "O -0.64 0.12 -3.14", "H -2.30 -2.29 1.35", "H -1.74 2.93 -1.49", "O 2.16 2.64 -1.11", "Si -1.46 1.50 -3.28", "C 0.25 3.61 0.74", "C 0.20 -3.96 -0.25", "H 2.29 1.31 1.66", "O 2.45 -1.10 -1.64", "H 0.87 -3.58 -1.03", "H -0.82 -3.88 -0.61"]}, "reacted": {"shape": "a line", "distances_between_neighbours_ang": [2.19], "each_atom's_nearest_in_the_slab_ang": ["H 1.75, H 1.75, O 1.81, H 1.92", "H 1.62, H 1.79, C 2.02, O 2.04"], "heights_over_the_clean_slab's_highest_atom_but_H_ang": [-1.93, -1.53], "slab_bonds_parted": {"C–H": 1, "H–O": 1}, "largest_move_of_a_slab_atom_but_H_ang": 2.06, "bader_charge_e": 1.83, "atoms'_Hirshfeld_moments_muB": [3.1, 2.5], "moment_of_the_cell_muB": 6.0, "highest_filled_and_lowest_empty_level_on_the_mesh_from_the_vacuum_eV": [-3.48, -2.14], "distance_to_its_periodic_image_ang": 11.0, "atoms_from_its_middle_ang": ["Fe -0.96 -0.49 -0.20", "Fe 0.96 0.49 0.20"], "nearest_slab_atoms_ang": ["H -0.06 0.78 -1.02", "H 0.40 -1.15 0.68", "O -1.82 -1.24 -1.61", "H -1.67 0.75 1.07", "C -0.65 1.25 1.15", "O 2.64 0.20 -0.91", "H 1.95 1.11 1.97", "H -0.44 1.16 2.22", "C 2.94 0.64 1.83", "H 2.86 -0.41 2.10", "Si 3.76 0.95 0.16", "Si -1.40 -1.59 -3.09", "Si -1.07 3.01 0.66", "Si 2.76 0.27 -2.57", "H 2.92 3.09 -0.77"]}}, "states_in_HSE06+D3(BJ)": {"flat": {"moment_of_the_cell_muB": 6.0, "highest_filled_and_lowest_empty_level_on_the_mesh_from_the_vacuum_eV": [-3.11, -1.0]}, "heaped": {"moment_of_the_cell_muB": 6.0, "highest_filled_and_lowest_empty_level_on_the_mesh_from_the_vacuum_eV": [-3.29, -1.29]}, "clean slab": {"band_edges_from_the_vacuum_on_a_2x2_mesh_through_Gamma_eV": [-7.51, -0.78]}, "D3's_part_of_heaped_less_flat_which_can_jump_with_coordination_eV": 0.08}, "lone_adatom": {"binding_against_the_free_atom_eV": {"r²SCAN+rVV10": 0.74, "PBEsol": 0.65, "rev-vdW-DF2": 0.57, "HSE06+D3(BJ)": 0.54}, "in_r²SCAN+rVV10": {"each_atom's_nearest_in_the_slab_ang": ["O 2.13"], "heights_over_the_clean_slab's_highest_atom_but_H_ang": [-1.87], "largest_move_of_a_slab_atom_but_H_ang": 0.64, "bader_charge_e": 0.17, "atoms'_Hirshfeld_moments_muB": [3.8], "moment_of_the_cell_muB": 4.0, "highest_filled_and_lowest_empty_level_on_the_mesh_from_the_vacuum_eV": [-3.44, -1.77]}}, "free_atom's_unpaired_electrons": {"r²SCAN+rVV10": 4.0, "PBEsol": 4.0, "rev-vdW-DF2": 4.0, "HSE06+D3(BJ)": 4.0}, "bulk_metal_cohesive_energy_eV": {"r²SCAN+rVV10": 4.88, "PBEsol": 5.66, "rev-vdW-DF2": 5.03}, "clean_slab_in_r²SCAN+rVV10": {"band_edges_from_the_vacuum_on_a_2x2_mesh_through_Gamma_eV": [-6.86, -0.93]}, "notes_on_the_results": {"doubts": ["Under the lone adatom, a slab atom over 4.5 Å away moved by 0.6 Å, so its energy may include a change of the surface itself.", "The lone adatom lies 1.9 Å below the slab's highest atom but H, and so in the surface or a hollow of it.", "Under the flat cluster, a slab atom over 4.5 Å away moved by 0.8 Å, so its energy may include a change of the surface itself.", "An atom of the flat cluster lies 2.1 Å below the slab's highest atom but H, and so in the surface or a hollow of it.", "An atom of the heaped cluster lies 2.3 Å below the slab's highest atom but H, and so in the surface or a hollow of it.", "With 2 Fe a reacted structure lies lower in r²SCAN+rVV10, so the intact ones that the energies use are only metastable.", "The program questioned the state or energy of the lone adatom in HSE06+D3(BJ) (dispersion_reference_change)."]}, "run_times": ["relaxations with a learned potential, and not DFT, 6 runs (161 to 162 atoms): 1 to 17 s each on one shared H100.", "search for a cluster's structures on the learned potential PET-MAD-S v1.6.0, 2 runs (161 to 162 atoms): 836 to 2,093 s each on 8 vCPUs (AMD EPYC).", "search for a cluster's structures on the learned potential PET-OMat-S v1.0.0, 2 runs (161 to 162 atoms): 800 to 1,691 s each on 8 vCPUs (AMD EPYC, Intel Xeon).", "r²SCAN+rVV10 points of a first look at a cluster, in the DFT code, 13 runs (161 to 162 atoms): 15 to 54 s each on one H100.", "r²SCAN+rVV10 points of a first look at a cluster (first steps chosen on PET-MAD-S v1.6.0, corrected to them), in the DFT code, 14 runs (161 to 162 atoms): 22 to 37 s each on one H100.", "r²SCAN+rVV10 points of a first look at a cluster (first steps chosen on PET-OMat-S v1.0.0, corrected to them), in the DFT code, 14 runs (161 to 162 atoms): 22 to 43 s each on one H100.", "r²SCAN+rVV10 points that relax a cluster, in the DFT code, 8 runs (161 to 162 atoms): 16 to 71 s each on one H100.", "r²SCAN+rVV10 points that relax a cluster (first steps chosen on PET-OMat-S v1.0.0, corrected to them), in the DFT code, 4 runs (161 to 162 atoms): 57 to 126 s each on one H100.", "r²SCAN+rVV10 points that relax a cluster (first steps chosen on PET-MAD-S v1.6.0, corrected to them), in the DFT code, 2 runs (162 atoms): 49 to 68 s each on one H100.", "r²SCAN+rVV10 points that relax a cluster, with the search for lower states, in the DFT code, 5 runs (161 to 162 atoms): 29 to 57 s each on one H100.", "r²SCAN+rVV10 points that relax a cluster, with the search for lower states (first steps chosen on PET-OMat-S v1.0.0, corrected to them), in the DFT code (162 atoms): 66 s on one H100.", "r²SCAN+rVV10 points that relax a cluster, with the search for lower states (first steps chosen on PET-MAD-S v1.6.0, corrected to them), in the DFT code, 2 runs (162 atoms): 53 to 54 s each on one H100.", "search for a cluster's structures at the lone adatom's depth, on the learned potential PET-MAD-S v1.6.0, 3 runs (162 atoms): 333 to 468 s each on 16 vCPUs (AMD EPYC, Intel Xeon).", "search for a cluster's structures at the lone adatom's depth, on the learned potential PET-OMat-S v1.0.0, 3 runs (162 atoms): 381 to 451 s each on 16 vCPUs (AMD EPYC).", "PBEsol points that relax a cluster, with the search for lower states, in the DFT code, 3 runs (161 to 162 atoms): 37 to 61 s each on one H100.", "rev-vdW-DF2 points that relax a cluster, with the search for lower states, in the DFT code, 3 runs (161 to 162 atoms): 35 to 44 s each on one H100.", "HSE06+D3(BJ) single point of a cluster on its slab, with the search for lower states, in the DFT code, 3 runs (161 to 162 atoms): 153 to 261 s each on one H100.", "r²SCAN+rVV10 single points of a cluster lifted off its slab, with the search for lower states, in the DFT code, 2 runs (2 atoms): 14 to 17 s each on one H100.", "r²SCAN+rVV10 relaxation of a clean slab (160 atoms): 491 s on 16 vCPUs (Intel Xeon).", "test of whether clusters break a slab's bonds, on the learned potential PET-MAD-S v1.6.0 (164 atoms): 753 s on 4 vCPUs (AMD EPYC).", "test of whether clusters break a slab's bonds, on the learned potential PET-OMat-S v1.0.0 (164 atoms): 488 s on 4 vCPUs (AMD EPYC).", "drawing of a cluster's random starts, 14 runs (161 to 166 atoms): 3 to 4 s each on 4 vCPUs (AMD EPYC).", "PBEsol relaxation of a clean slab, 2 runs (160 atoms): 266 to 339 s each on 16 vCPUs (Intel Xeon).", "rev-vdW-DF2 relaxation of a clean slab, 2 runs (160 atoms): 228 to 1,029 s each on 16 vCPUs (AMD EPYC, Intel Xeon).", "r²SCAN+rVV10 single point of a clean slab, with the search for lower states, in the DFT code (160 atoms): 132 s on 16 vCPUs (AMD EPYC).", "r²SCAN+rVV10 states of a free atom in the DFT code (1 atoms): 213 s on 8 vCPUs (AMD EPYC).", "r²SCAN+rVV10 relaxation of a bulk metal in the DFT code (1 atoms): 12 s on 8 vCPUs (AMD EPYC).", "r²SCAN+rVV10 single point of a clean slab, for its band edges, in the DFT code (160 atoms): 9 s on one H200.", "PBEsol single point of a clean slab, with the search for lower states, in the DFT code (160 atoms): 150 s on 16 vCPUs (AMD EPYC).", "PBEsol states of a free atom in the DFT code (1 atoms): 42 s on 8 vCPUs (AMD EPYC).", "PBEsol relaxation of a bulk metal in the DFT code (1 atoms): 9 s on 8 vCPUs (AMD EPYC).", "rev-vdW-DF2 single point of a clean slab, with the search for lower states, in the DFT code (160 atoms): 121 s on 16 vCPUs (AMD EPYC).", "rev-vdW-DF2 states of a free atom in the DFT code (1 atoms): 270 s on 8 vCPUs (AMD EPYC).", "rev-vdW-DF2 relaxation of a bulk metal in the DFT code (1 atoms): 11 s on 8 vCPUs (AMD EPYC).", "HSE06+D3(BJ) single point of a clean slab, with the search for lower states, in the DFT code (160 atoms): 59 s on one H200.", "HSE06+D3(BJ) states of a free atom in the DFT code (1 atoms): 283 s on 8 vCPUs (Intel Xeon).", "HSE06+D3(BJ) single point of a clean slab, for its band edges, in the DFT code (160 atoms): 12 s on one H200."]}